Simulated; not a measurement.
{"series": "Ordered monolayers: R = octadecyl; bare hexagonal La₂O₃(0001); 3.74 molecules per nm²", "what_changes": "the head", "about": "These values are gathered from the members' own records, and the series may have further members that aren't given here. A pair of members is compared in the methods that have both. The methods disagree on it if two put it in opposite orders, each by more than any stated margin, and it's otherwise too close to tell if one is within that margin. Signs are counted likewise. A percentage is null where the mean size is within the margin. Agreement between methods doesn't show that they're right.", "quantities": [{"quantity": "the energy of the equation, per molecule, in eV", "members": [{"member": "R–COOH → RCOO* + H*", "note": "One of the face's O has moved by 1.0 Å under the layer, and the values include that change of the face.", "rev-vdW-DF2": -3.39, "r²SCAN+rVV10": -3.68, "optB88-vdW": -4.14, "BEEF-vdW": -2.66}, {"member": "R–NH₂ → RNH₂*", "rev-vdW-DF2": -2.17, "r²SCAN+rVV10": -2.26, "optB88-vdW": -2.85, "BEEF-vdW": -1.56}, {"member": "R–OH → RO* + H*", "note": "One of the face's O has moved by 1.1 Å under the layer, and the values include that change of the face.", "rev-vdW-DF2": -2.65, "r²SCAN+rVV10": -2.88, "optB88-vdW": -3.33, "BEEF-vdW": -1.93}, {"member": "R–PO(OH)₂ → RPO₃H* + H*", "note": "Protons moved as it relaxed. In each cell the molecules have given 4 to the face, where by the equation they give 2. The values are of the relaxed structure. One of the face's La has moved by 1.3 Å under the layer, and the values include that change of the face.", "rev-vdW-DF2": -4.86, "r²SCAN+rVV10": -5.27, "optB88-vdW": -5.63, "BEEF-vdW": -3.97}, {"member": "R–SH → RS* + H*", "note": "One of the face's O has moved by 2.4 Å under the layer, and the values include that change of the face.", "rev-vdW-DF2": -2.74, "r²SCAN+rVV10": -2.94, "optB88-vdW": -3.38, "BEEF-vdW": -2.26}, {"member": "R–SO₃H → RSO₃* + H*", "note": "One of the face's O has moved by 2.4 Å under the layer, and the values include that change of the face.", "rev-vdW-DF2": -4.24, "r²SCAN+rVV10": -4.49, "optB88-vdW": -4.99, "BEEF-vdW": -3.78}], "agreement": {"margin": 0.1, "r²SCAN+rVV10 against rev-vdW-DF2": {"on_each_member's_sign": {"agree": 6, "disagree": 0}, "on_each_pair's_order": {"agree": 14, "disagree": 0, "too_close_to_tell": 1}, "mean_difference": -0.245, "mean_absolute_difference_as_percent_of_the_mean_size": 7.3, "mean_absolute_difference_in_changes_between_members_as_percent_of_their_mean_size": 10.0}, "optB88-vdW against rev-vdW-DF2": {"on_each_member's_sign": {"agree": 6, "disagree": 0}, "on_each_pair's_order": {"agree": 14, "disagree": 0, "too_close_to_tell": 1}, "mean_difference": -0.712, "mean_absolute_difference_as_percent_of_the_mean_size": 21.3, "mean_absolute_difference_in_changes_between_members_as_percent_of_their_mean_size": 4.9}, "BEEF-vdW against rev-vdW-DF2": {"on_each_member's_sign": {"agree": 6, "disagree": 0}, "on_each_pair's_order": {"agree": 14, "disagree": 0, "too_close_to_tell": 1}, "mean_difference": 0.648, "mean_absolute_difference_as_percent_of_the_mean_size": 19.4, "mean_absolute_difference_in_changes_between_members_as_percent_of_their_mean_size": 16.0}}}, {"quantity": "the change of work function, in eV"}]}